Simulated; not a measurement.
{"formula": "W2Al5", "space_group": "P4/mbm", "property": "orbital make-up of the electronic states", "method": {"name": "r²SCAN, with Löwdin's projections of the states", "program": "our DFT code", "known_error": "In our tests on 61 crystals, our DFT code and VASP agreed within 0.05 eV on a centre and 1 point on a share nine times in ten, but another choice of orbitals often changes a share by 10 to 60% of itself, and typically moves a centre by 0.1 eV, or by 0.3 for an early metal's d and 0.7 for a metal's p."}, "notes": ["Our DFT code projects the states on free atoms' orbitals, made orthogonal by Löwdin's method, and our own script averages over energy, so counts and shares are approximate.", "A shell's centre is the mean energy of the middle 80% of its filled states, over all its element's atoms, and its marks are the means around their 10% and 90% points. Its count includes its share of the bonds, so a formally empty shell has one too.", "Energies are from the Fermi level, and states are counted down to −17 eV. A shell may have gaps between its marks, so its centre is a mean and needn't be a level. Weight in a distant band can pull a mark far out, and the centre too.", "Densities of states are of both spins, and are converged to about 5%, except beside narrow peaks and in dips. Those at the Fermi level are averaged over about 0.1 eV, so beside a steep edge they take in its tail.", "The rest of the states lies in shells that aren't named, such as most elements' outer s, or in no orbital, as between the atoms. Most metals' empty p shells aren't projected on, so their neighbours' counts and shares take in part of that weight.", "These states are calculated without spin–orbit coupling, which would split W 5d."], "structure": {"cell": {"a": 9.122, "c": 2.726}, "sites": [["W", "4g", 0.1796, 0.6796, 0], ["Al", "2c", 0, 0.5, 0.5], ["Al", "8j", 0.0579, 0.1997, 0.5]], "relaxed_in": "r²SCAN", "starting_structure": "a guess, made by putting other elements into another crystal's structure, and relaxing or resizing it with learned potentials"}, "values": {"filled_shells": {"W 5d": {"electrons_per_atom": 5.3, "centre_eV": -2.72, "lower_mark_eV": -5.5, "upper_mark_eV": -0.6}, "Al 3p": {"electrons_per_atom": 2.1, "centre_eV": -3.9, "lower_mark_eV": -7.9, "upper_mark_eV": -1.0}}, "states_at_the_fermi_level_per_eV_per_atom": 0.41, "mean_states_per_eV_per_atom_in_ranges_from_the_fermi_level": {"−1.5 to 0 eV": 0.4, "−0.3 to 0 eV": 0.43, "0 to 0.3 eV": 0.33, "0 to 1.5 eV": 0.38}, "shares_at_the_fermi_level_percent": {"W 5d": 56, "Al 3p": 33, "the rest": 11}, "states_at_the_fermi_level_per_eV_per_atom_of_its_element": {"W 5d": 0.81, "Al 3p": 0.19}}, "ground_state": {"method": "r²SCAN", "program": "our DFT code", "energy_above_hull_meV_per_atom": 105, "magnetic_order": "none"}, "notes_on_the_results": {"notes": ["Within 1.5 eV of the Fermi level the density of states, per eV and atom and averaged over about 0.1 eV, is highest (0.61) at −0.50 eV. It stays above half of that from −0.88 to +0.33 eV. Within 1.5 eV of the Fermi level it is lowest (0.18) at −1.45 eV."]}, "run_times": {"this_property": ["Our DFT code, r²SCAN single point with density of states (14 atoms, 208 k-points, 1,536-point k-mesh for the density of states): 21 s on 16 vCPUs (AMD EPYC)."]}}